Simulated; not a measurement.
{"property": "energy of a planar fault", "host": "HfN", "host_structure": "rock-salt", "fault": "coherent twin boundary through the cations on (1 1 1)", "series": ["The coherent twin boundary through the cations on (1 1 1) in rock-salt crystals", "Planar faults in rock-salt HfN"], "definition": "The energy is the excess over the perfect crystal, for each unit of the fault's area. The crystal is mirrored across the boundary. A negative energy means that the faulted crystal lies below the perfect one.", "method": "r²SCAN, with plane waves and PAW, in a periodic cell of 28 atoms with no vacuum, and two boundaries in its 37 Å. The learned potential PET-MAD relaxed 4 shaken starts, and 4 in cells doubled in the plane. r²SCAN relaxed the ideal structure, the potential's lowest and a shake of the best, with the atoms and the cell's third vector free. No atom was added or removed. The plane waves faded out smoothly about a cutoff of 510 eV, with Gaussian smearing of 0.2 eV, and energies are taken to zero width. It was relaxed on 13×13×1 k-points, and its energy is on 25×25×3. The DFT code's search for lower electronic states ran on each final structure, and included magnetic ones. PBEsol, RPBE and LDA repeated it as single points on r²SCAN's structures, at 480, 480 and 480 eV. The structures were scaled by 0.995 for PBEsol, 1.011 for RPBE and 0.988 for LDA, which brings the pure host to that functional's own volume. There is no spin–orbit coupling, and no vibration or temperature. Neighbours are listed out to 2.76 Å, or to 1.22 times the nearest one's distance if that is more.", "known_errors": "Boundaries of this sort haven't been checked against measurements. Cells half as long again moved 14 faults' energies by 1.2 mJ/m² (0.5%) on average, and at most by 9 (2.5%). A search with about three times the starts changed none of 19 boundaries drawn at random. A metal's expansion is an estimate, corrected by the finer mesh's stress and a guessed stiffness, and can differ by 0.05 Å from its relaxed structure's.", "fault_energy_mJ_per_m2": {"r2SCAN": -98.4, "PBEsol": 23.5, "RPBE": -23.4, "LDA": 51.8}, "agreement": "The methods disagree on the sign. They span 150, or 305% of their mean size.", "at_the_fault_r2SCAN": {"energy_for_each_cell_of_the_plane_meV": -54.5, "area_of_that_cell_ang2": 8.87, "on_the_coarser_mesh_mJ_per_m2": -113, "expansion_along_the_normal_ang": 0.09, "nearest_inequivalent_atoms": [{"element": "Hf", "height_ang": -5.28, "neighbours_ang": "3 N at 2.259, 3 N at 2.279", "bader_charge_e": 2.0}, {"element": "N", "height_ang": -3.94, "neighbours_ang": "3 Hf at 2.255, 3 Hf at 2.279", "bader_charge_e": -2.02}, {"element": "Hf", "height_ang": -2.65, "neighbours_ang": "3 N at 2.235, 3 N at 2.255", "bader_charge_e": 2.11}, {"element": "N", "height_ang": -1.39, "neighbours_ang": "3 Hf at 2.235, 3 Hf at 2.313", "bader_charge_e": -1.96}, {"element": "Hf", "height_ang": 0.0, "neighbours_ang": "6 N at 2.313", "bader_charge_e": 1.76}]}, "starts_on_the_coarser_mesh_r2SCAN": [{"start": "the ideal structure", "atoms": 28, "energy_mJ_per_m2": -113, "sideways_move_from_the_ideal_ang": 0.0, "ended": "as the one given"}, {"start": "the potential's lowest", "atoms": 28, "energy_mJ_per_m2": -113, "sideways_move_from_the_ideal_ang": 0.0}, {"start": "a shake of the best", "atoms": 28, "energy_mJ_per_m2": -113, "sideways_move_from_the_ideal_ang": 0.0}], "perfect_crystal_r2SCAN": {"space_group": "Fm-3m (225)", "unstrained_cell_to_which_the_indices_refer": {"a_ang": 4.526, "b_ang": 4.526, "c_ang": 4.526, "alpha": 90.0, "beta": 90.0, "gamma": 90.0}, "bulk_modulus_at_fixed_shape_and_sites_GPa": 282, "atoms": [{"element": "N", "neighbours_ang": "6 Hf at 2.263", "bader_charge_e": -2.02}, {"element": "Hf", "neighbours_ang": "6 N at 2.263", "bader_charge_e": 2.02}]}, "structure_r2SCAN": {"space_group": "P6_3/mmc (194)", "cell_ang": [[3.2, 0.0, 0.0], [1.6, 2.771, 0.0], [0.0, 0.0, 36.737]], "atoms_ang": ["N 0.000 0.000 -0.063", "Hf 1.600 0.924 1.248", "N 3.200 1.848 2.544", "Hf 0.000 0.000 3.845", "N 1.600 0.924 5.180", "Hf 3.200 1.848 6.472", "N 0.000 0.000 7.730", "Hf 1.600 0.924 9.121", "N 0.000 0.000 10.513", "Hf 3.200 1.848 11.770", "N 1.600 0.924 13.063", "Hf 0.000 0.000 14.398", "N 3.200 1.848 15.698", "Hf 1.600 0.924 16.994", "N 0.000 0.000 18.305", "Hf 3.200 1.848 19.617", "N 1.600 0.924 20.913", "Hf 0.000 0.000 22.213", "N 3.200 1.848 23.548", "Hf 1.600 0.924 24.841", "N 0.000 0.000 26.098", "Hf 3.200 1.848 27.490", "N 0.000 0.000 28.881", "Hf 1.600 0.924 30.139", "N 3.200 1.848 31.431", "Hf 0.000 0.000 32.766", "N 1.600 0.924 34.067", "Hf 3.200 1.848 35.363"]}, "run_times": ["r²SCAN relaxation of the perfect crystal, in the DFT code (2 atoms): 21 s on 8 vCPUs (AMD EPYC).", "a search of a boundary's structures on the learned potential PET-MAD (28 atoms): 53 s on 16 vCPUs (AMD EPYC).", "r²SCAN relaxation of a fault, with single points of it and of the perfect crystal, in the DFT code (28 atoms): 845 s on 16 vCPUs (AMD EPYC).", "PBEsol search for the perfect crystal's volume, in the DFT code (2 atoms): 9 s on 8 vCPUs (AMD EPYC).", "PBEsol single points on r²SCAN's structures, in the DFT code (28 atoms): 678 s on 16 vCPUs (Intel Xeon Platinum 8488C).", "RPBE search for the perfect crystal's volume, in the DFT code (2 atoms): 13 s on 8 vCPUs (AMD EPYC).", "RPBE single points on r²SCAN's structures, in the DFT code (28 atoms): 590 s on 16 vCPUs (Intel Xeon 6975P-C).", "LDA search for the perfect crystal's volume, in the DFT code (2 atoms): 7 s on 8 vCPUs (AMD EPYC).", "LDA single points on r²SCAN's structures, in the DFT code (28 atoms): 606 s on 16 vCPUs (AMD EPYC 9755)."]}